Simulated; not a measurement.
{"formula": "YRuSn3", "space_group": "I4mm", "property": "orbital make-up of the electronic states", "method": {"name": "r²SCAN, with Löwdin's projections of the states", "program": "our DFT code", "known_error": "In our tests on 61 crystals, our DFT code and VASP agreed within 0.05 eV on a centre and 1 point on a share nine times in ten, but another choice of orbitals often changes a share by 10 to 60% of itself, and typically moves a centre by 0.1 eV, or by 0.3 for an early metal's d and 0.7 for a metal's p."}, "notes": ["Our DFT code projects the states on free atoms' orbitals, made orthogonal by Löwdin's method, and our own script averages over energy, so counts and shares are approximate.", "A shell's centre is the mean energy of the middle 80% of its filled states, over all its element's atoms, and its marks are the means around their 10% and 90% points. Its count includes its share of the bonds, so a formally empty shell has one too.", "Energies are from the Fermi level, and states are counted down to −12 eV, or −17 for Y 4d, Sn 5s and Sn 5p. A shell may have gaps between its marks, so its centre is a mean and needn't be a level. Weight in a distant band can pull a mark far out, and the centre too.", "Densities of states are of both spins, and are converged to about 5%, except beside narrow peaks and in dips. Those at the Fermi level are averaged over about 0.1 eV, so beside a steep edge they take in its tail.", "The rest of the states lies in shells that aren't named, such as most elements' outer s, or in no orbital, as between the atoms. Most metals' empty p shells aren't projected on, so their neighbours' counts and shares take in part of that weight.", "The d shell of Y is wide enough to take in part of the neighbours' states, so its weight in the filled states and at the Fermi level can be too high.", "These states are calculated without spin–orbit coupling, which would split Sn 5p."], "structure": {"cell": {"a": 4.692, "c": 11.026}, "sites": [["Y", "2a", 0, 0, 0], ["Ru", "2a", 0, 0, 0.3308], ["Sn", "2a", 0, 0, 0.5562], ["Sn", "4b", 0, 0.5, 0.2371]], "relaxed_in": "r²SCAN", "starting_structure": "a guess, made by putting other elements into a known structure and scaling its cell"}, "values": {"filled_shells": {"Y 4d": {"electrons_per_atom": 2.0, "centre_eV": -2.16, "lower_mark_eV": -6.8, "upper_mark_eV": -0.5}, "Ru 4d": {"electrons_per_atom": 7.7, "centre_eV": -2.25, "lower_mark_eV": -4.3, "upper_mark_eV": -0.8}, "Sn 5s": {"electrons_per_atom": 1.4, "centre_eV": -7.56, "lower_mark_eV": -10.2, "upper_mark_eV": -3.4}, "Sn 5p": {"electrons_per_atom": 2.6, "centre_eV": -3.21, "lower_mark_eV": -7.4, "upper_mark_eV": -0.9}}, "states_at_the_fermi_level_per_eV_per_atom": 0.37, "mean_states_per_eV_per_atom_in_ranges_from_the_fermi_level": {"−1.5 to 0 eV": 0.62, "−0.3 to 0 eV": 0.39, "0 to 0.3 eV": 0.37, "0 to 1.5 eV": 0.41}, "shares_at_the_fermi_level_percent": {"Sn 5p": 33, "Ru 4d": 32, "Y 4d": 18, "Sn 5s": 10, "the rest": 7}, "states_at_the_fermi_level_per_eV_per_atom_of_its_element": {"Y 4d": 0.34, "Ru 4d": 0.6, "Sn 5s": 0.061, "Sn 5p": 0.2}}, "ground_state": {"method": "r²SCAN", "program": "our DFT code", "energy_above_hull_meV_per_atom": 172, "magnetic_order": "none"}, "notes_on_the_results": {"notes": ["Within 1.5 eV of the Fermi level the density of states, per eV and atom and averaged over about 0.1 eV, is highest (1.06) at the lower end of that range. Within 1.5 eV of the Fermi level it is lowest (0.27) at +0.55 eV.", "The remaining notes are on the crystal's structure and ground state.", "Another structure of this formula, one built by analogy with a form of SmRuSn₃, in space group Pm-3n, lies 135 meV per atom below the crystal."]}, "run_times": {"this_property": ["Our DFT code, r²SCAN single point with density of states (5 atoms, 8×8×8 k-mesh, 15×15×15 k-mesh for the density of states): 2.1 min on 4 vCPUs (Intel Xeon)."]}}